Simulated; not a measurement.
{"formula": "MnCo4Ga3", "space_group": "R-3m", "property": "magnetic ground state among collinear orders", "method": {"name": "r²SCAN", "program": "dft", "known_error": "On metals of V to Ni other than oxides and halides in our tests, it told rightly whether a magnet has a net moment or is an antiferromagnet in 82 of 96, made strong magnets' net moments 14% too large on average, and gave moments to 13 of 22 that have no magnetic order. Its competing phases and elements may have used one too. Put on one zero, their energies agreed within 0.13 meV per atom in nine of ten, but about one magnetic run in fifty ended in another state."}, "notes": ["The moments are spins alone, and a site's is that within a sphere whose radius is about 0.4 of its atom's shortest bond.", "A label such as Co1 counts that element's sites, in the structure's order.", "r²SCAN can give a metal moments that are too large, or that the real one lacks, and can choose the wrong order."], "caution": "Some of these results are doubtful; see the notes after them.", "structure": {"cell": {"a": 4.051, "c": 19.818}, "sites": [["Mn", "3a", 0, 0, 0], ["Co", "6c", 0, 0, 0.1273], ["Co", "6c", 0, 0, 0.3771], ["Ga", "3b", 0, 0, 0.5], ["Ga", "6c", 0, 0, 0.2548]], "relaxed_in": "r²SCAN", "starting_structure": "a guess, made by putting other elements into another crystal's structure, and relaxing or resizing it with learned potentials"}, "values": {"magnetic_order": "antiferromagnetic", "kind_of_order_is_decided_in_this_method": true, "net_moment_μB_per_formula_unit": 0.0, "site_moments_μB": {"Mn": [3.35, -3.35], "Co1": [0.93, -0.93], "Co2": [1.02, -1.02], "Ga2": [0.04, -0.04]}, "list_of_orders": [{"order": "the ground state's order (spins opposed in none of the Mn–Mn pairs at 4.04 Å and half at 7.00 Å)", "energy_meV_per_magnetic_atom": -11.1}, {"order": "parallel spins", "energy_meV_per_magnetic_atom": 0}, {"order": "spins opposed in 2/3 of the Mn–Mn pairs at 4.04 Å and 2/3 at 7.00 Å", "energy_meV_per_magnetic_atom": 30}, {"order": "spins opposed in 2/3 of the Mn–Mn pairs at 4.04 Å and half at 7.00 Å", "energy_meV_per_magnetic_atom": 35}]}, "ground_state": {"method": "r²SCAN", "program": "dft", "energy_above_hull_meV_per_atom": 0}, "notes_on_the_results": {"notes": ["By their coarse meshes of k-points, the list's energies can be several meV off.", "Spins are parallel out to 2.52 Å, and opposed in all of the Co1–Co1 pairs at 2.81 Å and in none of the Co1–Co2 pairs at 2.87 Å.", "This is the lowest state found from 22 collinear starts. The list's distances and energies, per Mn or Co atom, are from rougher runs with fewer k-points, on the structure relaxed from parallel spins. With the two compared states relaxed and with the full k-points, this state lies 13.6 meV per Mn or Co atom below parallel spins."]}}